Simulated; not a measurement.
{"formula": "Ca7Cu3", "space_group": "P6_3mc", "property": "plasma frequency and Fermi velocity", "method": {"name": "r²SCAN", "program": "The DFT code and BoltzTraP2 26.3.1", "known_error": "In our tests on 28 metals, its plasma frequencies missed the measured ones by 13% in the median and were mostly too high, most of all in the magnets Fe and FeSn, at 1.7 and 2.6 times the measured."}, "notes": ["BoltzTraP2 interpolated the bands from 231 irreducible k-points. The sums over the Fermi surface are at 300 K, without spin–orbit coupling. The plasma frequency is Drude's, unscreened. All electrons are taken to have one mean free path λ, which isn't calculated. Correlations that make electrons heavier are left out."], "values": {"plasma_frequency_eV": 2.78, "rms_fermi_velocity_1e5_m_per_s": 3.66, "resistivity_times_mean_free_path_1e-16_ohm_m2": 24.6, "lowest_plasma_frequency_eV": 2.73, "highest_plasma_frequency_eV": 2.89, "resistivity_times_mean_free_path_along_best_axis_1e-16_ohm_m2": 23.1, "resistivity_times_mean_free_path_along_worst_axis_1e-16_ohm_m2": 25.3}, "structure": {"cell": {"a": 10.33, "c": 6.616}, "sites": [["Ca", "2b", "1/3", "2/3", 0], ["Ca", "6c", 0.1254, 0.8746, 0.2105], ["Ca", "6c", 0.4586, 0.5414, 0.519], ["Cu", "6c", 0.1885, 0.8115, 0.7875]], "relaxed_in": "r²SCAN", "starting_structure": "a guess, made by putting other elements into a known structure and scaling its cell"}, "ground_state": {"method": "r²SCAN", "program": "dft", "energy_above_hull_meV_per_atom": 42, "magnetic_order": "none"}, "notes_on_the_results": {"notes": ["The plasma frequency is 2.73 eV in the ab plane and 2.89 along c, with a root mean square of 2.78. On their own k-mesh, these sums have 0.68 states per eV and atom at the Fermi level.", "The resistivity times λ is 25.3 × 10⁻¹⁶ Ω m² in the ab plane and 23.1 along c, with a harmonic mean of 24.6."]}, "run_times": {"this_property": ["r²SCAN single point with band energies, 7 runs (20 atoms, 96 k-points): from 18 s (bands at 48 k-points) to 2.1 min (bands at 320 k-points) on 16 vCPUs, summing to 9.3 min.", "BoltzTraP2, band interpolation and Boltzmann transport, 4 runs (20 atoms, 12 bands): from 2 s (20 irreducible k-points) to 3 s (231 irreducible k-points) on 4 vCPUs (Intel Xeon), summing to 10 s.", "Together these used 2.5 vCPU-hours."]}}